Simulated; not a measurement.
{"property": "segregation of a dopant, solute or vacancy to a planar fault", "host": "Al3Sc", "host_structure": "L1₂", "fault": "superlattice intrinsic stacking fault on (1 1 1), with a shift of 1/3[-1 -1 2]", "guest": "Si on a site of Al", "series": ["Guests on sites of Al at the superlattice intrinsic stacking fault on (1 1 1), with a shift of 1/3[-1 -1 2] in L1₂ Al3Sc"], "definition": "A segregation energy is that of the cell with the guest at a site, less that with it at the reference, 10.6 Å from the fault's middle. A negative one means that the fault binds the guest.", "method": "r²SCAN, with plane waves and PAW, in a fixed periodic cell of 120 sites, in which the faults lie 24 Å apart and the guest 10.0 Å from its images. The learned potential PET-MAD, which knows no charge, relaxed 15 starts, with the guest or its neighbours pushed off each site. r²SCAN relaxed every atom, from each ideal site, keeping each start's symmetry. The plane waves faded out smoothly about a cutoff of 330 eV, with Gaussian smearing of 0.2 eV, and energies are taken to zero width. It was relaxed on 3×3×1 k-points, and its energy is on 7×7×2. The DFT code's search for lower electronic states ran on each final structure, on the coarser mesh, and included magnetic ones. PBEsol and RPBE repeated the main sites as single points on r²SCAN's structures, at 300 and 300 eV. The structures were scaled by 0.996 for PBEsol and 1.013 for RPBE, which brings the pure host to that functional's own volume. There is no spin–orbit coupling, and no vibration or temperature. Neighbours are listed out to 3.53 Å, or to 1.22 times the nearest one's distance if that is more.", "known_errors": "These segregation energies haven't been checked against measurements. Wider or longer cells, or denser k-meshes, moved the energies of ten substitutional solutes in nonmagnetic elemental metals by 0.005 eV (5%) on average, and at most by 0.02. Larger cells weren't tried in compounds. A search with three times the starts and no symmetry changed one of 13 cases drawn at random, none of them an interstitial, by over 0.01 eV. That was Ni in TiN, by 0.06, which can leave its site in several directions. A metal's expansion is an estimate, corrected by the finer mesh's stress and a guessed stiffness, and can differ by 0.05 Å from its relaxed structure's.", "segregation_energy_on_the_site_nearest_the_fault's_middle_eV": {"r2SCAN": -0.139, "PBEsol": -0.09, "RPBE": -0.136}, "agreement": "The methods agree on the sign. They span 0.049, or 40% of their mean size.", "sites": [{"height_ang": 1.16, "segregation_energy_eV": {"r2SCAN": -0.139, "PBEsol": -0.09, "RPBE": -0.136}, "r2SCAN": {"without_the_guest": {"neighbours_ang": "2 Al at 2.744, 2 Al at 2.832, 2 Al at 2.854, 2 Sc at 2.891, 1 Sc at 2.910, 1 Sc at 2.919, 2 Al at 3.036", "bader_charge_e": -0.47}, "neighbours_ang": "2 Al at 2.627, 2 Al at 2.812, 2 Sc at 2.830, 1 Al at 2.830, 1 Al at 2.836, 1 Sc at 2.890, 1 Sc at 2.895, 2 Al at 3.212", "move_off_the_site_ang": 0.13, "bader_charge_e": -2.0, "segregation_on_the_coarser_mesh_eV": -0.132}}, {"height_ang": 3.5, "segregation_energy_eV": {"r2SCAN": 0.006, "PBEsol": -0.003, "RPBE": -0.006}, "r2SCAN": {"without_the_guest": {"neighbours_ang": "2 Al at 2.854, 2 Al at 2.877, 1 Sc at 2.881, 2 Al at 2.886, 3 Sc at 2.890, 2 Al at 2.903", "bader_charge_e": -0.37}, "neighbours_ang": "2 Sc at 2.814, 2 Sc at 2.827, 3 Al at 2.870, 1 Al at 2.875, 2 Al at 2.888, 2 Al at 2.952", "move_off_the_site_ang": 0.04, "bader_charge_e": -1.61, "segregation_on_the_coarser_mesh_eV": -0.013}}, {"height_ang": 5.86, "segregation_energy_eV": {"r2SCAN": -0.021}, "r2SCAN": {"without_the_guest": {"neighbours_ang": "6 Al at 2.888, 4 Sc at 2.892, 2 Al at 2.891", "bader_charge_e": -0.43}, "neighbours_ang": "1 Sc at 2.813, 3 Sc at 2.827, 2 Al at 2.893, 4 Al at 2.908, 2 Al at 2.914", "move_off_the_site_ang": 0.01, "bader_charge_e": -1.6, "segregation_on_the_coarser_mesh_eV": -0.033}}, {"height_ang": 8.22, "segregation_energy_eV": {"r2SCAN": 0.0}, "r2SCAN": {"without_the_guest": {"neighbours_ang": "8 Al at 2.890, 3 Sc at 2.891, 1 Sc at 2.902", "bader_charge_e": -0.42}, "neighbours_ang": "3 Sc at 2.827, 1 Sc at 2.833, 6 Al at 2.904, 2 Al at 2.915", "move_off_the_site_ang": 0.0, "bader_charge_e": -1.6, "segregation_on_the_coarser_mesh_eV": -0.012}}, {"height_ang": 10.58, "role": "the reference", "stands_at_eV": 0.0, "r2SCAN": {"without_the_guest": {"neighbours_ang": "8 Al at 2.891, 4 Sc at 2.890", "bader_charge_e": -0.42}, "neighbours_ang": "4 Sc at 2.826, 5 Al at 2.905, 3 Al at 2.909", "move_off_the_site_ang": 0.0, "bader_charge_e": -1.6}}], "change_in_the_fault's_energy_for_each_percent_of_those_sites_mJ_per_m2": {"about": "It's an estimate for dilute guests spread at random, with no segregation. One part sums the energies on the 6 atomic planes of Al nearest the fault, and is uncertain by about 0.5, from the reference alone. The other is from the fault's own stress, as each per cent changes the lattice by −0.054%, taken as alike along all axes.", "r2SCAN": -3.1, "its_parts": {"from_the_sites": -5.1, "from_the_lattice": 2.0}}, "relaxation_volume_at_the_reference_from_the_cell's_pressure_r2SCAN_ang3": -3.7, "clean_fault_r2SCAN": {"energy_mJ_per_m2": 224, "expansion_along_the_normal_ang": -0.08, "volume_for_each_site_ang3": 17.03}, "perfect_crystal_r2SCAN": {"space_group": "Pm-3m (221)", "unstrained_cell_to_which_the_indices_refer": {"a_ang": 4.087, "b_ang": 4.087, "c_ang": 4.087, "alpha": 90.0, "beta": 90.0, "gamma": 90.0}, "bulk_modulus_at_fixed_shape_and_sites_GPa": 94}, "structures_r2SCAN": {"about": "The atoms are those nearest the guest, in Å from it, with z along the fault's normal.", "cell_ang": [[8.669, -5.005, 0.0], [0.0, 10.01, 0.0], [-2.89, -1.668, 23.551]], "at_a_height_of_1.16_ang": ["Si 0.000 0.000 0.000", "Al -1.277 2.295 -0.004", "Al -2.629 -0.045 -0.005", "Al 0.093 1.525 -2.358", "Al -1.277 -0.845 -2.360", "Sc 1.606 2.327 -0.027", "Al 0.182 1.571 2.347", "Sc -1.214 -2.558 -0.028", "Al -1.273 -0.948 2.350", "Sc 1.595 -0.923 -2.227", "Sc 1.596 -0.926 2.231", "Al 3.210 -0.054 -0.004", "Al 1.651 -2.757 -0.003", "Al -2.640 1.521 -2.348", "Al -2.720 1.566 2.334", "Al 3.071 1.559 2.328", "Al 0.182 -3.444 2.327", "Al 3.151 1.515 -2.339", "Al 0.261 -3.490 -2.338", "Al 0.196 -0.114 -4.670", "Sc -4.156 2.397 -0.027", "Sc -1.254 4.058 -2.317", "Sc -1.258 4.056 2.322", "Sc -4.145 -0.946 2.322", "Sc -1.262 0.727 4.679", "Al -2.692 -3.442 2.322", "Al 1.631 0.720 4.673", "Al 0.190 -1.775 4.674", "Al 1.633 4.138 -2.338", "Al 0.267 -5.088 -0.005"], "at_the_reference": ["Si 0.000 0.000 0.000", "Sc -1.415 0.818 -2.303", "Sc 1.412 -0.817 2.309", "Sc -1.415 -2.448 0.001", "Sc 1.413 2.449 0.000", "Al 0.014 -1.677 -2.369", "Al -0.016 1.677 2.372", "Al 1.460 0.826 -2.371", "Al 2.907 -0.005 -0.010", "Al 1.458 -2.515 -0.011", "Al -1.463 -0.828 2.374", "Al -1.461 2.517 0.012", "Al -2.910 0.006 0.014", "Al 2.884 1.667 2.358", "Al -2.890 -1.665 -2.355", "Al -0.004 -3.334 2.358", "Al -0.002 3.336 -2.355", "Al 2.892 -1.668 -2.359", "Al -2.897 1.670 2.362", "Al -0.004 1.665 -4.711", "Al 2.880 -3.334 2.357", "Al -2.883 3.335 -2.354", "Al -1.443 -0.829 -4.713", "Al 2.891 3.335 -2.350", "Al -0.003 -1.666 4.716", "Al 1.439 0.833 4.717", "Al -2.894 -3.334 2.353", "Sc 4.334 -2.502 0.001", "Sc 1.446 -4.173 -2.355", "Al -0.002 -5.005 0.002"]}, "run_times": ["r²SCAN relaxation of the perfect crystal, in the DFT code (4 atoms): 14 s on 8 vCPUs (AMD EPYC).", "a search of a boundary's structures on the learned potential PET-MAD (40 atoms): 38 s on 16 vCPUs (Intel Xeon).", "r²SCAN relaxation of a fault, with single points of it and of the perfect crystal, in the DFT code (40 atoms): 290 s on 16 vCPUs (AMD EPYC).", "a search of a guest's sites and forms on the learned potential PET-MAD (120 atoms): 32 s on 16 vCPUs (AMD EPYC).", "r²SCAN runs of the wide cell without a guest, in the DFT code, 2 runs (120 atoms): 49 to 127 s each on 16 vCPUs (AMD EPYC).", "r²SCAN relaxation and single point of a guest at one site, in the DFT code, 5 runs (120 atoms): 311 to 1,989 s each on 16 vCPUs (AMD EPYC, Intel Xeon).", "PBEsol search for the perfect crystal's volume, in the DFT code (4 atoms): 5 s on 8 vCPUs (AMD EPYC).", "PBEsol single points on r²SCAN's structures, in the DFT code, 3 runs (120 atoms): 237 to 616 s each on 16 vCPUs (Intel Xeon, Intel Xeon 6975P-C).", "RPBE search for the perfect crystal's volume, in the DFT code (4 atoms): 6 s on 8 vCPUs (AMD EPYC).", "RPBE single points on r²SCAN's structures, in the DFT code, 3 runs (120 atoms): 274 to 635 s each on 16 vCPUs (Intel Xeon, Intel Xeon 6975P-C)."]}